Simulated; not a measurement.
{"series": "Substitutional Zn at the basal ⟨a⟩ edge dislocation in hcp elements", "what_changes": "the host", "about": "These values are gathered from the members' own records, and the series may have further members that aren't given here. A pair of members is compared in the methods that have both. The methods disagree on it if two put it in opposite orders, each by more than any stated margin, and it's otherwise too close to tell if one is within that margin. Signs are counted likewise. A percentage is null where the mean size is within the margin. Agreement between methods doesn't show that they're right.", "quantities": [{"quantity": "the binding energy at the best place found, in eV (positive for attraction)", "methods_and_checks": ["Plane-wave PAW DFT, on periodic arrays of dislocations 1 to 4 nm apart. PBEsol relaxed the structures, or RPBE those of Fe, Co and Ni, and the other methods are single points. This kind of calculation narrowly missed its check against measurements. r²SCAN gave 9 of 13 bindings within a factor of 1.5 (median error 18%), while H in Al, N in Fe, O in Ta and Ag in Al were 36 to 70% too weak. Differences between like cases had 13 of 16 signs right, but a median error of 53%, where 50% was allowed. That covers only the hosts Al, Fe, Ni, Cu, Ag, Ta and W."], "members": [{"member": "Co", "note": "Its record lists doubts.", "r²SCAN": 0.05}, {"member": "Ru"}]}]}